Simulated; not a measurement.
{"formula": "CmHI2", "space_group": "R3m", "property": "orbital make-up of the electronic states", "method": {"name": "r²SCAN+rVV10, with Löwdin's projections of the states", "program": "our DFT code", "known_error": "In our tests on 61 crystals, our DFT code and VASP agreed within 0.05 eV on a centre and 1 point on a share nine times in ten, but another choice of orbitals often changes a share by 10 to 60% of itself, and typically moves a centre by 0.1 eV, or by 0.3 for an early metal's d and 0.7 for a metal's p."}, "notes": ["Our DFT code projects the states on free atoms' orbitals, made orthogonal by Löwdin's method, and our own script averages over energy, so counts and shares are approximate.", "A shell's centre is the mean energy of the middle 80% of its filled states, over all its element's atoms, and its marks are the means around their 10% and 90% points. Its count includes its share of the bonds, so a formally empty shell has one too.", "Energies are from the valence-band top, and states are counted down to −12 eV, or −17 for Cm 6d and I 5p. A shell may have gaps between its marks, so its centre is a mean and needn't be a level. Weight in a distant band can pull a mark far out, and the centre too.", "In reality the 5f states of Cm are much changed by spin–orbit coupling and by correlation, which are left out, so their figures are only a rough guide.", "The shares of the highest filled and the lowest empty state are means over any states that are degenerate with them. Those within 0.3 eV can differ, since a flatter band nearby can outweigh that state.", "The rest of the states lies in shells that aren't named, such as most elements' outer s, or in no orbital, as between the atoms. Most metals' empty p shells aren't projected on, so their neighbours' counts and shares take in part of that weight.", "The d shell of Cm is wide enough to take in part of the neighbours' states, so its weight in the filled states can be too high.", "These states are calculated without spin–orbit coupling, which would split I 5p.", "The remaining notes are on the crystal's structure and ground state.", "Nearly all the compounds of Cm from which the hull is built are copies of like elements' compounds, so a missing competing phase is likelier than usual.", "The gap of a halide in r²SCAN+rVV10 is typically 25 to 35% too narrow, by our tests.", "With spin–orbit coupling a gap in r²SCAN+rVV10 is usually too narrow, so it needn't be nearer the real one than the gap without.", "r²SCAN+rVV10 can choose the wrong magnetic order, or give one to a crystal that really has none."], "values": {"filled_shells": {"Cm 6d": {"electrons_per_atom": 2.1, "centre_eV": null, "lower_mark_eV": null, "upper_mark_eV": -0.8}, "Cm 5f": {"electrons_per_atom": 7.1, "centre_eV": -2.39, "lower_mark_eV": -2.7, "upper_mark_eV": -1.6}, "H 1s": {"electrons_per_atom": 1.1, "centre_eV": -2.49, "lower_mark_eV": -4.2, "upper_mark_eV": -0.7}, "I 5p": {"electrons_per_atom": 5.1, "centre_eV": -1.87, "lower_mark_eV": -3.4, "upper_mark_eV": -0.8}}, "shares_within_0.3_eV_of_the_valence_band_top_percent": {"I 5p": 53, "H 1s": 20, "Cm 5f": 14, "Cm 6d": 12, "the rest": 1}, "shares_within_0.3_eV_of_the_conduction_band_bottom_percent": {"Cm 5f": 91, "Cm 6d": 5, "I 5p": 2, "the rest": 2}, "shares_of_the_highest_filled_state_percent": {"I 5p": 49, "H 1s": 25, "Cm 5f": 19, "Cm 6d": 6, "the rest": 1}, "shares_of_the_lowest_empty_state_percent": {"Cm 5f": 86, "Cm 6d": 8, "I 5p": 1, "the rest": 5}}, "structure": {"cell": {"a": 4.049, "c": 23.263}, "sites": [["Cm", "3a", 0, 0, 0], ["H", "3a", 0, 0, 0.3333], ["I", "3a", 0, 0, 0.5744], ["I", "3a", 0, 0, 0.7588]], "relaxed_in": "r²SCAN+rVV10", "starting_structure": "a guess, made by putting other elements into another crystal's structure, with its cell estimated from like compounds, by learned potentials and a fit to DFT's volumes"}, "ground_state": {"method": "r²SCAN+rVV10", "program": "our DFT code", "energy_above_hull_meV_per_atom": 0, "magnetic_order": "antiferromagnetic"}, "notes_on_the_results": {"notes": ["Part of Cm 6d lies far down, among the s bands, which pull its lower mark down to −9.6 eV, and can pull its centre too, which comes out at −2.67 eV, so neither is given as a value."]}, "run_times": {"this_property": ["Our DFT code, r²SCAN+rVV10 single point with density of states (16 atoms, 48 k-points, 441-point k-mesh for the density of states, spin-polarised): 73 s on 16 vCPUs (AMD EPYC)."]}}